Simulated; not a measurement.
{"material": "amorphous Al₆₉Si₁₈Sc₁₃ oxide", "family": "silicate, aluminate and oxynitride glasses", "design": {"Al": 69, "Mg": 0, "Sr": 0, "La": 0, "Y": 0, "Sc": 13, "Ta": 0, "Ti": 0, "nitrogen": 0}, "nominal_atomic_percent": {"Al": 26.64, "Si": 6.95, "Sc": 5.02, "O": 61.39}, "method": "One small cell of this glass, which a learned potential quenched from the melt. r²SCAN in the DFT code relaxed the atoms without spin, in a cell whose volume the potential had set, and HSE06 was run on the result. A gap lies between a cell's highest filled and lowest empty levels at Γ, so tail and defect states count. The formation energy is from the elements' crystals and O₂ and N₂ molecules, with no correction. The quench is many orders of magnitude faster than any real melt's, and the glass has no hydrogen or pores, so a deposited film may be denser or lighter. This composition may crystallise or unmix when it is really melted.", "check_against_measurements": "None of these values has been checked against measurements.", "atoms_in_the_cell": {"Al": 22, "O": 51, "Sc": 4, "Si": 6}, "shows_crystalline_order": false, "formation_energy_ev_per_atom": -3.142, "r2scan_gap_ev": 4.641, "hse06_gap_ev": 5.738, "relaxation": {"converged": true, "steps": 13, "energy_change_ev": -0.105, "largest_force_left_ev_per_angstrom": 0.041}, "structure_from_the_learned_potential": {"cubic_cell_side_angstrom": 10.028, "positions_angstrom": {"Al": [[9.314, 2.246, 4.886], [4.994, 3.192, 4.21], [4.039, 3.247, 8.99], [2.932, 2.666, 6.518], [9.16, 5.218, 3.72], [0.231, 0.22, 0.475], [2.523, 9.175, 2.116], [2.589, 0.576, 8.274], [7.686, 1.035, 8.969], [0.197, 4.491, 6.546], [6.457, 6.193, 0.156], [4.971, 9.107, 6.788], [3.676, 7.722, 4.117], [1.707, 9.964, 5.194], [9.513, 7.541, 5.742], [2.369, 7.305, 6.366], [9.651, 6.044, 0.88], [9.4, 8.267, 2.784], [6.119, 5.975, 4.389], [5.829, 3.375, 1.015], [7.546, 8.692, 0.414], [2.841, 4.646, 4.565]], "O": [[3.766, 8.252, 5.964], [9.448, 4.357, 0.959], [0.014, 1.806, 1.359], [8.658, 2.418, 9.276], [2.474, 6.694, 7.948], [8.131, 6.918, 0.409], [2.683, 2.309, 8.345], [1.012, 8.44, 6.003], [4.989, 2.747, 2.555], [2.303, 4.376, 2.846], [2.614, 9.188, 3.908], [1.806, 4.013, 5.977], [1.475, 10.023, 9.38], [3.859, 9.622, 0.876], [6.218, 2.806, 5.384], [8.764, 8.376, 4.415], [5.385, 0.314, 2.676], [6.371, 0.136, 9.826], [9.789, 6.534, 2.594], [0.546, 4.942, 8.195], [9.039, 3.232, 6.311], [8.759, 9.754, 9.653], [3.055, 4.689, 9.572], [5.403, 5.18, 1.132], [1.3, 6.276, 0.312], [4.689, 4.927, 4.243], [2.556, 0.782, 6.485], [7.986, 1.042, 4.796], [7.468, 5.398, 3.537], [5.737, 0.123, 5.587], [6.189, 8.148, 7.499], [7.412, 2.758, 1.461], [2.735, 1.129, 2.283], [9.825, 5.81, 5.33], [0.71, 1.239, 4.511], [3.392, 2.765, 4.741], [7.908, 8.954, 2.098], [4.424, 3.523, 7.182], [0.684, 9.127, 1.86], [7.036, 1.468, 7.405], [5.773, 7.879, 0.151], [5.861, 3.488, 9.22], [6.769, 5.763, 8.507], [8.576, 7.306, 7.162], [3.222, 7.429, 2.325], [4.217, 9.659, 8.365], [2.642, 6.382, 4.881], [5.51, 7.615, 4.033], [6.539, 5.804, 6.118], [4.402, 2.123, 0.435], [9.697, 3.508, 3.678]], "Sc": [[6.393, 3.891, 7.363], [1.377, 2.501, 2.92], [6.688, 9.326, 3.718], [3.194, 5.614, 1.51]], "Si": [[1.811, 5.604, 8.914], [4.98, 9.299, 9.809], [4.331, 1.278, 1.87], [7.061, 6.831, 7.297], [8.868, 2.884, 0.785], [6.781, 1.348, 5.831]]}}, "structure_relaxed_by_dft": {"cubic_cell_side_angstrom": 10.028, "positions_angstrom": {"Al": [[9.31, 2.246, 4.866], [5.055, 3.268, 4.283], [4.065, 3.278, 9.008], [2.963, 2.682, 6.529], [9.152, 5.222, 3.746], [0.219, 0.184, 0.43], [2.533, 9.125, 2.088], [2.583, 0.566, 8.25], [7.651, 1.003, 8.988], [0.205, 4.464, 6.552], [6.442, 6.195, 0.158], [4.978, 9.141, 6.755], [3.67, 7.702, 4.114], [1.7, 9.958, 5.173], [9.525, 7.534, 5.773], [2.39, 7.304, 6.379], [9.654, 6.034, 0.886], [9.399, 8.257, 2.8], [6.139, 6.018, 4.376], [5.868, 3.379, 1.037], [7.512, 8.677, 0.438], [2.851, 4.637, 4.589]], "O": [[3.775, 8.259, 5.946], [9.478, 4.339, 0.906], [0.007, 1.779, 1.324], [8.646, 2.379, 9.261], [2.492, 6.676, 7.951], [8.113, 6.898, 0.427], [2.776, 2.287, 8.341], [1.029, 8.436, 6.017], [5.076, 2.783, 2.638], [2.331, 4.341, 2.857], [2.606, 9.164, 3.885], [1.813, 3.996, 5.983], [1.401, 10.009, 9.272], [3.727, 9.468, 0.77], [6.259, 2.849, 5.465], [8.778, 8.357, 4.435], [5.33, 0.29, 2.618], [6.324, 0.13, 9.872], [9.773, 6.519, 2.599], [0.55, 4.928, 8.199], [9.068, 3.198, 6.301], [8.716, 9.72, 9.661], [3.04, 4.687, 9.606], [5.397, 5.168, 1.136], [1.295, 6.294, 0.311], [4.701, 4.982, 4.253], [2.536, 0.799, 6.461], [7.962, 1.057, 4.776], [7.46, 5.373, 3.534], [5.706, 0.173, 5.535], [6.22, 8.192, 7.431], [7.445, 2.771, 1.478], [2.751, 1.152, 2.307], [9.811, 5.795, 5.356], [0.7, 1.228, 4.46], [3.471, 2.792, 4.791], [7.896, 8.946, 2.122], [4.405, 3.665, 7.207], [0.682, 9.103, 1.823], [7.011, 1.371, 7.419], [5.778, 7.873, 0.132], [5.883, 3.471, 9.235], [6.725, 5.79, 8.497], [8.598, 7.302, 7.207], [3.224, 7.373, 2.339], [4.226, 9.669, 8.326], [2.632, 6.379, 4.891], [5.518, 7.652, 4.014], [6.579, 5.841, 6.097], [4.421, 2.165, 0.512], [9.7, 3.512, 3.663]], "Sc": [[6.355, 3.96, 7.375], [1.316, 2.511, 2.863], [6.664, 9.356, 3.686], [3.201, 5.582, 1.527]], "Si": [[1.805, 5.604, 8.93], [4.937, 9.275, 9.798], [4.333, 1.41, 1.981], [7.07, 6.852, 7.286], [8.876, 2.871, 0.748], [6.786, 1.355, 5.843]]}}, "run_times": ["a learned potential's quench at 7 K/ps in LAMMPS, 4 melts to a run, 4 runs (396 to 399 atoms): 4,902 to 4,999 s each on 4 vCPUs (AMD EPYC).", "a learned potential's quench of 6 small cells in LAMMPS (83 atoms): 186 s on 4 vCPUs (AMD EPYC).", "r²SCAN relaxation, 6 runs (80 to 83 atoms): 28 to 82 s each on 16 vCPUs (Intel Xeon).", "r²SCAN single point, 6 runs (80 to 83 atoms): 7 to 19 s each on 16 vCPUs (Intel Xeon).", "HSE06 single point, 6 runs (80 to 83 atoms): 24 to 33 s each on 16 vCPUs (Intel Xeon)."]}